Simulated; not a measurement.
{"series": "Ru clusters on bare β-Mo₂N(001)", "what_changes": "the number of atoms", "about": "These values are gathered from the members' own records, and the series may have further members that aren't given here. A pair of members is compared in the methods that have both. The methods disagree on it if two put it in opposite orders, each by more than any stated margin, and it's otherwise too close to tell if one is within that margin. Signs are counted likewise. A percentage is null where the mean size is within the margin. Agreement between methods doesn't show that they're right.", "quantities": [{"quantity": "heaped less flat, for the whole cluster (positive if flat is lower), in eV", "methods_and_checks": ["Slab DFT in our DFT code, on the lowest flat and heaped clusters that a search with learned potentials and DFT found. Each semilocal method relaxed those, and any hybrid's or VASP's values are single points. A positive binding is a gain. One that breaks or much stretches a bond of the slab counts as reacted, and is used only where no other was found, or where most clusters react. A cluster is heaped if an atom sits on top of others, or stands over 1.2 Å above one and clearly further from the slab, so an upright one counts. Any other is called flat, and can be tilted, puckered or even three-dimensional. Either may be a saddle. This method missed our own marks against measurements. In r²SCAN+rVV10, dimers' binding on metals had a median error of 47% (0.09 eV; always guessing the measured median gives 34%), too strong in 6 of 14, with the right sign in 10 of 11 changes over 0.1 eV. Lone atoms' binding, nearly all on metals, had a median error of 26% (0.53 eV; always guessing the measured median gives 15%), too strong in 21 of 26, with the right sign in 48 of 62 changes over 0.1 eV. Whether the flat cluster of six is the lower gave the observed wetting in 50 of 59 pairs, and wrongly said 'wets' in 9 and 'does not wet' in 0, while guessing that metals alone are wetted gets 50. No nitride, silica or passivated face was among these. The search can miss a form's lowest cluster, and the slab, its mesh or a sheet's cell can be too small. A search of twice the effort from another seed, on 25 random pairs whose surface mostly stays intact, ended over 0.1 eV lower for 8 of 129 structures and as much higher for 1 (by at most 1.2 eV, or 11% of that one's binding against free atoms). It found 6 forms that the first hadn't, and missed 3. With a denser mesh (and a metal one layer thicker) or a wider sheet, the binding per atom of 12 clusters of four against free atoms moved by at most 0.09 eV (2%). Heaped less flat moved by at most 0.11 eV (10% of its mean size), but for one case whose new search missed the lowest heap, by 2.0 eV."], "members": [{"member": "2 atoms", "note": "A reacted structure lies 1.2 eV lower in PBEsol. Its own record lists doubts.", "PBEsol": 2.51, "r²SCAN+rVV10": 1.99, "RPBE": 1.65}, {"member": "3 atoms", "note": "A reacted structure lies 1.2 eV lower in PBEsol. Its own record lists doubts.", "PBEsol": 1.86, "r²SCAN+rVV10": 1.55, "RPBE": 1.3}, {"member": "4 atoms", "note": "A reacted structure lies 1.1 eV lower in PBEsol. Its own record lists doubts.", "PBEsol": 0.73, "r²SCAN+rVV10": 0.65, "RPBE": 0.38}, {"member": "5 atoms", "note": "Its own record lists doubts.", "PBEsol": 0.12, "r²SCAN+rVV10": 0.1, "RPBE": -0.07}, {"member": "6 atoms", "note": "Its flat form's atoms differ in height by 1.1 Å, so that form isn't a level layer. Its own record lists doubts.", "PBEsol": -0.21, "r²SCAN+rVV10": -0.28, "RPBE": -0.34}], "agreement": {"margin": 0.05, "all methods": {"on_each_member's_sign": {"agree": 4, "disagree": 1}, "on_each_pair's_order": {"agree": 10, "disagree": 0}}, "r²SCAN+rVV10 against PBEsol": {"on_each_member's_sign": {"agree": 5, "disagree": 0}, "on_each_pair's_order": {"agree": 10, "disagree": 0}, "mean_difference": -0.2, "mean_absolute_difference_as_percent_of_the_mean_size": 18.4, "mean_absolute_difference_in_changes_between_members_as_percent_of_their_mean_size": 17.3}, "RPBE against PBEsol": {"on_each_member's_sign": {"agree": 4, "disagree": 1}, "on_each_pair's_order": {"agree": 10, "disagree": 0}, "mean_difference": -0.418, "mean_absolute_difference_as_percent_of_the_mean_size": 38.5, "mean_absolute_difference_in_changes_between_members_as_percent_of_their_mean_size": 25.5}}}, {"quantity": "binding of the last atom, against a lone adatom, in eV", "methods_and_checks": ["Slab DFT in our DFT code, on the lowest flat and heaped clusters that a search with learned potentials and DFT found. Each semilocal method relaxed those, and any hybrid's or VASP's values are single points. A positive binding is a gain. One that breaks or much stretches a bond of the slab counts as reacted, and is used only where no other was found, or where most clusters react. A cluster is heaped if an atom sits on top of others, or stands over 1.2 Å above one and clearly further from the slab, so an upright one counts. Any other is called flat, and can be tilted, puckered or even three-dimensional. Either may be a saddle. This method missed our own marks against measurements. In r²SCAN+rVV10, dimers' binding on metals had a median error of 47% (0.09 eV; always guessing the measured median gives 34%), too strong in 6 of 14, with the right sign in 10 of 11 changes over 0.1 eV. Lone atoms' binding, nearly all on metals, had a median error of 26% (0.53 eV; always guessing the measured median gives 15%), too strong in 21 of 26, with the right sign in 48 of 62 changes over 0.1 eV. Whether the flat cluster of six is the lower gave the observed wetting in 50 of 59 pairs, and wrongly said 'wets' in 9 and 'does not wet' in 0, while guessing that metals alone are wetted gets 50. No nitride, silica or passivated face was among these. The search can miss a form's lowest cluster, and the slab, its mesh or a sheet's cell can be too small. A search of twice the effort from another seed, on 25 random pairs whose surface mostly stays intact, ended over 0.1 eV lower for 8 of 129 structures and as much higher for 1 (by at most 1.2 eV, or 11% of that one's binding against free atoms). It found 6 forms that the first hadn't, and missed 3. With a denser mesh (and a metal one layer thicker) or a wider sheet, the binding per atom of 12 clusters of four against free atoms moved by at most 0.09 eV (2%). Heaped less flat moved by at most 0.11 eV (10% of its mean size), but for one case whose new search missed the lowest heap, by 2.0 eV."], "members": [{"member": "2 atoms", "note": "A reacted structure lies 1.2 eV lower in PBEsol. Its own record lists doubts.", "PBEsol": 0.02, "r²SCAN+rVV10": -0.15, "RPBE": -0.26}, {"member": "3 atoms", "note": "A reacted structure lies 1.2 eV lower in PBEsol. Its own record lists doubts.", "PBEsol": 0.71, "r²SCAN+rVV10": 0.61, "RPBE": 0.46}, {"member": "4 atoms", "note": "A reacted structure lies 1.1 eV lower in PBEsol. Its own record lists doubts.", "PBEsol": 0.64, "r²SCAN+rVV10": 0.71, "RPBE": 0.57}, {"member": "5 atoms", "note": "Its own record lists doubts.", "PBEsol": 0.73, "r²SCAN+rVV10": 0.68, "RPBE": 0.73}, {"member": "6 atoms", "note": "Its flat form's atoms differ in height by 1.1 Å, so that form isn't a level layer. Its own record lists doubts.", "PBEsol": 0.49, "r²SCAN+rVV10": 0.45, "RPBE": 0.46}], "agreement": {"margin": 0.05, "all methods": {"on_each_member's_sign": {"agree": 4, "disagree": 0, "too_close_to_tell": 1}, "on_each_pair's_order": {"agree": 6, "disagree": 1, "too_close_to_tell": 3}}, "r²SCAN+rVV10 against PBEsol": {"on_each_member's_sign": {"agree": 4, "disagree": 0, "too_close_to_tell": 1}, "on_each_pair's_order": {"agree": 7, "disagree": 1, "too_close_to_tell": 2}, "mean_difference": -0.058, "mean_absolute_difference_as_percent_of_the_mean_size": 16.6, "mean_absolute_difference_in_changes_between_members_as_percent_of_their_mean_size": 32.9}, "RPBE against PBEsol": {"on_each_member's_sign": {"agree": 4, "disagree": 0, "too_close_to_tell": 1}, "on_each_pair's_order": {"agree": 7, "disagree": 1, "too_close_to_tell": 2}, "mean_difference": -0.126, "mean_absolute_difference_as_percent_of_the_mean_size": 24.3, "mean_absolute_difference_in_changes_between_members_as_percent_of_their_mean_size": 47.6}}}, {"quantity": "energy per atom over the bulk metal, in eV", "methods_and_checks": ["Slab DFT in our DFT code, on the lowest flat and heaped clusters that a search with learned potentials and DFT found. Each semilocal method relaxed those, and any hybrid's or VASP's values are single points. A positive binding is a gain. One that breaks or much stretches a bond of the slab counts as reacted, and is used only where no other was found, or where most clusters react. A cluster is heaped if an atom sits on top of others, or stands over 1.2 Å above one and clearly further from the slab, so an upright one counts. Any other is called flat, and can be tilted, puckered or even three-dimensional. Either may be a saddle. This method missed our own marks against measurements. In r²SCAN+rVV10, dimers' binding on metals had a median error of 47% (0.09 eV; always guessing the measured median gives 34%), too strong in 6 of 14, with the right sign in 10 of 11 changes over 0.1 eV. Lone atoms' binding, nearly all on metals, had a median error of 26% (0.53 eV; always guessing the measured median gives 15%), too strong in 21 of 26, with the right sign in 48 of 62 changes over 0.1 eV. Whether the flat cluster of six is the lower gave the observed wetting in 50 of 59 pairs, and wrongly said 'wets' in 9 and 'does not wet' in 0, while guessing that metals alone are wetted gets 50. No nitride, silica or passivated face was among these. The search can miss a form's lowest cluster, and the slab, its mesh or a sheet's cell can be too small. A search of twice the effort from another seed, on 25 random pairs whose surface mostly stays intact, ended over 0.1 eV lower for 8 of 129 structures and as much higher for 1 (by at most 1.2 eV, or 11% of that one's binding against free atoms). It found 6 forms that the first hadn't, and missed 3. With a denser mesh (and a metal one layer thicker) or a wider sheet, the binding per atom of 12 clusters of four against free atoms moved by at most 0.09 eV (2%). Heaped less flat moved by at most 0.11 eV (10% of its mean size), but for one case whose new search missed the lowest heap, by 2.0 eV."], "members": [{"member": "2 atoms", "note": "A reacted structure lies 1.2 eV lower in PBEsol. Its own record lists doubts.", "PBEsol": 1.7, "r²SCAN+rVV10": 1.7, "RPBE": 1.6}, {"member": "3 atoms", "note": "A reacted structure lies 1.2 eV lower in PBEsol. Its own record lists doubts.", "PBEsol": 1.46, "r²SCAN+rVV10": 1.47, "RPBE": 1.41}, {"member": "4 atoms", "note": "A reacted structure lies 1.1 eV lower in PBEsol. Its own record lists doubts.", "PBEsol": 1.36, "r²SCAN+rVV10": 1.33, "RPBE": 1.28}, {"member": "5 atoms", "note": "Its own record lists doubts.", "PBEsol": 1.29, "r²SCAN+rVV10": 1.25, "RPBE": 1.17}, {"member": "6 atoms", "note": "Its flat form's atoms differ in height by 1.1 Å, so that form isn't a level layer. Its own record lists doubts.", "PBEsol": 1.27, "r²SCAN+rVV10": 1.24, "RPBE": 1.15}], "agreement": {"margin": 0.04, "all methods": {"on_each_member's_sign": {"agree": 5, "disagree": 0}, "on_each_pair's_order": {"agree": 9, "disagree": 0, "too_close_to_tell": 1}}, "r²SCAN+rVV10 against PBEsol": {"on_each_member's_sign": {"agree": 5, "disagree": 0}, "on_each_pair's_order": {"agree": 9, "disagree": 0, "too_close_to_tell": 1}, "mean_difference": -0.018, "mean_absolute_difference_as_percent_of_the_mean_size": 1.6, "mean_absolute_difference_in_changes_between_members_as_percent_of_their_mean_size": 12.6}, "RPBE against PBEsol": {"on_each_member's_sign": {"agree": 5, "disagree": 0}, "on_each_pair's_order": {"agree": 9, "disagree": 0, "too_close_to_tell": 1}, "mean_difference": -0.094, "mean_absolute_difference_as_percent_of_the_mean_size": 6.6, "mean_absolute_difference_in_changes_between_members_as_percent_of_their_mean_size": 17.5}}}]}